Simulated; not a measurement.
{"property": "ideal shear strength", "host": "FeAl", "host_structure": "B2", "load": "shear on (1 1 2) along [-1 -1 1]", "series": ["Ideal strengths of B2 FeAl", "The ideal strength of B2 crystals in shear on (1 1 2) along [-1 -1 1]"], "definition": "The crystal's (1 1 2) planes, whose normal is z, are sheared evenly towards [-1 -1 1], which is x, with its atoms and the other five stresses relaxed. The ideal strength is the first peak of the true stress against the engineering strain, along a path that keeps the cell's periodicity and the symmetry that the load leaves. It is an upper bound for a crystal with no defects, and real ones usually fail far below it.", "method": "r²SCAN, PBEsol and RPBE each relaxed the crystal and followed its own path, in VASP 6.6.1 (a patched build), in a cell of 2 atoms with 6,750 k-points and Methfessel–Paxton smearing of 0.2 eV. All values are from plane waves to 600 eV and the PAW datasets Fe_sv_GW and Al. Stresses were corrected for the basis's Pulay stress. An optimiser of ours relaxed whatever the load's symmetry leaves free, until what was left should change the stress by about 1% or 0.02 GPa, though a point, even the peak, can be some 6% high where the crystal is about to give way. The highest point was then nudged, within that symmetry, and relaxed again more tightly. A fall of under 2% or 0.12 GPa isn't counted as a peak. The peak is the highest calculated point, so its strain can be off by half a step, and its stress can be about 2% low. The runs had no spin. r²SCAN's path was tested near its highest stress, and further back if it was unstable there. The test took the phonons by finite displacements (Phonopy), at the 16 wavevectors of a supercell of 32 atoms with 192 k-points, and long waves in every direction from the elastic constants under that stress. It misses instabilities at other wavevectors, and any that has healed by that strain. Wavevectors are in the conventional cell's reciprocal vectors. There is no spin–orbit coupling, zero-point motion or temperature.", "known_errors": "On the cases calculated so far, the main method missed its check against published measurements, most of them taken from abstracts or at second hand: a crystal's lowest limit in shear differed from the stress at an indenter's first pop-in by 38% (1.9 GPa) at the median of 22 crystals, and was the higher in 12, and the order was right in 83% of the pairs whose measurements differ by over 30%. In a sample of cases, a finer k-mesh with less smearing moved most peaks by under 1%, but several metals' by up to 7%. Where a curve pauses, the mesh can also decide whether that pause counts as the first peak, and so change the value severalfold. Single points in a second code, our DFT code, on the same structures gave most peak stresses within 2%, and all over 1 GPa within 6%. A metal's first slope is less certain than its peak. ", "doubts": ["r²SCAN gives the unstrained FeAl moments of up to 0.84 μB, which lower it by 41 meV an atom. It isn't a ferromagnet, so that was taken as the functional's error, and its own atoms were given no moments.", "Some of these results are doubtful; see the notes after them."], "peak_stress_GPa": {"r2SCAN": 15.9, "PBEsol": 12.7, "RPBE": 11.4}, "agreement": "The methods span 4.5 GPa, or 34% of their mean size.", "strain_at_the_peak_percent": {"r2SCAN": 25.6, "PBEsol": 21.0, "RPBE": 21.0}, "how_the_path_ends": {"r2SCAN, PBEsol and RPBE": "The stress passes through a smooth peak."}, "earlier_instability": "In r²SCAN the path becomes unstable at about 7.9% strain and 6.63 GPa, which is 42% of its highest stress, by a soft phonon at q = (0, 0.5, 0.5). Beyond that the crystal would leave this path. It may fail there, or turn into a less symmetric form that carries more, which wasn't followed.", "peak_stress_over_modulus_under_this_load_r2SCAN": 0.173, "unstrained_crystal": {"space_group": "Pm-3m (221)", "conventional_cell_to_which_the_indices_refer": {"r2SCAN": {"a_ang": 2.84}, "PBEsol": {"a_ang": 2.842}, "RPBE": {"a_ang": 2.89}}, "modulus_under_this_load_from_the_elastic_constants_r2SCAN_GPa": 92, "the_same_from_a_parabola_through_the_path's_first_three_points_r2SCAN_GPa": 92, "structure_r2SCAN": {"cell_ang": [[-1.64, 2.008, 1.159], [-1.64, -2.008, 1.159], [1.64, 0.0, 2.319]], "atoms_ang": ["Fe 0.000 0.000 0.000", "Al -0.820 0.000 2.319"]}}, "path_r2SCAN": {"columns": ["strain_percent", "stress_GPa", "energy_meV_per_atom", "volume_change_percent", "strain_along_z_percent", "the_Fe–Fe_bond_that_stretches_most_ang"], "rows": ["0.0 | 0.0 | 0.0 | 0.0 | 0.0 | 2.84", "1.4 | 1.27 | 0.6 | 0.0 | 0.2 | 2.863", "3.5 | 3.1 | 3.9 | 0.0 | 0.6 | 2.898", "7.0 | 5.95 | 15.2 | 0.2 | 1.2 | 2.959", "10.5 | 8.56 | 33.3 | 0.4 | 1.9 | 3.022", "14.0 | 10.9 | 57.3 | 0.7 | 2.6 | 3.086", "17.5 | 12.8 | 86.5 | 1.1 | 3.3 | 3.15", "21.0 | 14.5 | 120.1 | 1.5 | 3.9 | 3.213", "24.5 | 15.8 | 157.5 | 1.9 | 4.5 | 3.276", "25.6 | 15.9 | 169.2 | 2.1 | 4.6 | 3.295", "26.2 | 15.9 | 177.0 | 2.1 | 4.7 | 3.308", "27.1 | 15.6 | 186.5 | 2.3 | 4.9 | 3.324", "28.0 | 15.1 | 195.8 | 2.3 | 5.1 | 3.342"]}, "tests_of_stability_r2SCAN": {"columns": ["strain_percent", "lowest_phonon", "stiffness_of_the_softest_long_wave_GPa"], "rows": ["7.0 | 1.19 THz at q = (0, 0.5, 0.5) | 69.9", "10.5 | 2.01i THz at q = (0, 0.5, 0.5) | 67.2", "14.0 | 3.09i THz at q = (0, 0.5, 0.5) | 62.0", "24.5 | 5.21i THz at q = (0, 0.5, 0.5) | 19.4"]}, "path_PBEsol_strain_percent_and_stress_GPa": "0.0 0.0; 1.4 1.21; 3.5 2.96; 7.0 5.64; 10.5 8.02; 14.0 10.0; 17.5 11.7; 21.0 12.7; 22.8 12.3; 24.5 11.5", "path_RPBE_strain_percent_and_stress_GPa": "0.0 0.0; 1.4 1.07; 3.5 2.61; 7.0 4.96; 10.5 7.07; 14.0 8.87; 17.5 10.4; 21.0 11.4; 22.8 11.3; 24.5 10.6", "at_the_highest_stress_r2SCAN": {"space_group": "C2/m (12)", "stresses_xx_yy_zz_yz_xz_xy_GPa_tension_positive": [0.0, -0.02, 0.0, 0.0, 15.9, 0.0], "bonds_in_the_cell_with_their_lengths_unstrained_and_here_ang": ["1 Fe–Fe: 2.84 to 3.29", "1 Al–Al: 2.84 to 3.29", "4 Fe–Al: 2.46 to 2.56", "2 Fe–Al: 2.46 to 2.46", "2 Fe–Al: 2.46 to 2.44", "2 Fe–Fe: 2.84 to 2.67", "2 Al–Al: 2.84 to 2.67"], "structure": {"cell_ang": [[-1.341, 1.962, 1.213], [-1.341, -1.962, 1.213], [2.23, 0.0, 2.426]], "atoms_ang": ["Fe 0.000 0.000 0.000", "Al -0.226 0.000 2.426"]}}, "notes_on_the_results": {"doubts": ["At the highest stress, r²SCAN has a state with moments of up to 1.61 μB that is 257.7 meV an atom lower. On the same structure its stress is about 1.31 GPa, against 15.9 without spin."]}, "run_times": ["r²SCAN relaxation of the crystal, in VASP (2 atoms): 141 s on 16 vCPUs (AMD EPYC).", "r²SCAN relaxations along the path, in VASP, 2 runs (2 atoms): 762 to 1,382 s each on 16 vCPUs (AMD EPYC, Intel Xeon).", "r²SCAN single point at the peak, and a trial of moments, in VASP (2 atoms): 621 s on 16 vCPUs (AMD EPYC).", "r²SCAN phonons and stiffness of the unstrained crystal, in VASP (32 atoms): 2,928 s on 32 vCPUs (AMD EPYC).", "r²SCAN phonons and stiffness of the strained crystal, in VASP, 4 runs (32 atoms): 11,194 to 13,895 s each on 32 vCPUs (AMD EPYC, Intel Xeon).", "PBEsol relaxation of the crystal, in VASP (2 atoms): 16 s on 16 vCPUs (Intel Xeon).", "PBEsol relaxations along the path, in VASP (2 atoms): 803 s on 16 vCPUs (AMD EPYC).", "RPBE relaxation of the crystal, in VASP (2 atoms): 35 s on 16 vCPUs (AMD EPYC).", "RPBE relaxations along the path, in VASP (2 atoms): 1,050 s on 16 vCPUs (AMD EPYC)."]}